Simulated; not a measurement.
{"formula": "YRh2Si", "space_group": "Cmcm", "property": "Bader charges", "method": {"name": "r²SCAN, with Bader's analysis of the density", "program": "our DFT code", "known_error": "In our tests on over 100 crystals, our DFT code's and VASP's mean charges of an element differed by 0.01 e in the median, and by about 0.3 e at most, in perchlorates, where our DFT code's match a calculation with all the electrons."}, "notes": ["Sites are numbered by element in the order of the structure's list, and are given only where an element's atoms differ by 0.05 e or more.", "A Bader charge is not an oxidation state: in a salt it's usually smaller, and in an alloy it also counts how the atoms share the space.", "Our own script averages the atoms' charges, and gives any maximum of the density on a bond between two like atoms of a non-metal or metalloid to those atoms.", "Electrons between the atoms, as in an electride, count as an atom's unless the density has a maximum there."], "values": {"mean_charges_e": {"Y": 1.81, "Rh": -1.28, "Si": 0.76}, "charges_of_unlike_sites_e": {"Rh1": -1.44, "Rh2": -1.12}, "mean_basin_volumes_Å3": {"Y": 14.9, "Rh": 21.6, "Si": 12.0}}, "structure": {"cell": {"a": 3.986, "b": 17.412, "c": 4.044}, "sites": [["Y", "4c", 0, 0.0979, 0.25], ["Rh", "4c", 0, 0.455, 0.25], ["Rh", "4c", 0, 0.7498, 0.25], ["Si", "4c", 0, 0.3228, 0.25]], "relaxed_in": "r²SCAN", "starting_structure": "a guess, made by putting other elements into another crystal's structure, and relaxing or resizing it with learned potentials"}, "ground_state": {"method": "r²SCAN", "program": "our DFT code", "energy_above_hull_meV_per_atom": 0, "magnetic_order": "none"}, "run_times": {"this_property": ["Our DFT code, r²SCAN single point with Bader charges (8 atoms, 630 k-points): 36 s on 4 vCPUs (AMD EPYC)."]}}